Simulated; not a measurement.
{"series": "Adsorption of compounds of Mo on amorphous HfO₂ with 6.7 OH per nm², beyond DFT", "what_changes": "the ligands", "about": "These values are gathered from the members' own records, and the series may have further members that aren't given here. A pair of members is compared in the methods that have both. The methods disagree on it if two put it in opposite orders, each by more than any stated margin, and it's otherwise too close to tell if one is within that margin. Signs are counted likewise. A percentage is null where the mean size is within the margin. Agreement between methods doesn't show that they're right.", "quantities": [{"quantity": "adsorption energy, in eV", "methods_and_checks": ["Plane-wave PAW DFT, with one adsorbate in a periodic slab's cell. A learned potential proposed the poses, r²SCAN+rVV10 relaxed the best, and the other functionals took its lowest structure, which they relaxed again on metals and left as it was elsewhere, so another form may be lower in them. Each value is for the lowest structure found in which the adsorbate stays whole, counted from the clean slab and the free adsorbate, and is negative for binding. A member that reacted in every start, or in effect in its lowest structure, is missing. Reactions weren't searched for and no barrier was calculated, so a member with no remark on a lower product may be only metastable too. Members can also differ in their cell, as each one's coverage shows, and unlike surfaces in their slab's thickness and in how fully they're ended. The methods beyond DFT are single points on r²SCAN+rVV10's structures. The RPA takes the whole slab and PBEsol's orbitals, and rSE adds renormalised single excitations. A CCSD(T)-corrected value is RPA+rSE's on the slab, or failing that r²SCAN+rVV10's, plus CCSD(T)'s difference from it on a capped cluster."], "members": [{"member": "MoO2Cl2", "note": "0.8 per nm²; O bonded to the surface's Hf at 2.21 Å, hydrogen-bonded, reaching below the outermost atoms; in r²SCAN+rVV10 its class is unchecked against measurements; in RPA+rSE its class is unchecked against measurements", "RPA+rSE": -2.16, "RPA": -1.6, "r²SCAN+rVV10": -1.93, "rev-vdW-DF2": -1.51, "RPBE-D3": -1.18, "HSE06-D3": -1.88, "ωB97M-V": -1.87}, {"member": "MoOCl4", "note": "0.8 per nm²; Mo bonded to the surface's O at 1.84 Å, hydrogen-bonded, with 1 Hf–O and 1 O–H bonds of the slab opened, reaching below the outermost atoms; the search also met a lower product of a reaction, at -2.23 eV in r²SCAN+rVV10; in r²SCAN+rVV10 its class is unchecked against measurements; in RPA+rSE its class is unchecked against measurements", "RPA+rSE": -2.21, "RPA": -1.88, "r²SCAN+rVV10": -2.17, "rev-vdW-DF2": -1.77, "RPBE-D3": -1.57, "HSE06-D3": -2.27, "ωB97M-V": -2.2}, {"member": "MoF6", "note": "0.8 per nm²; Mo bonded to the surface's O at 1.74 Å, hydrogen-bonded, with 2 Hf–O and 1 O–H bonds of the slab opened, reaching below the outermost atoms; in r²SCAN+rVV10 its class is unchecked against measurements; in RPA+rSE its class is unchecked against measurements", "RPA+rSE": -2.27, "RPA": -2.54, "r²SCAN+rVV10": -2.64, "rev-vdW-DF2": -2.11, "RPBE-D3": -1.8, "HSE06-D3": -2.51, "ωB97M-V": -2.67}, {"member": "Mo(CO)6", "note": "0.8 per nm²; hydrogen-bonded, reaching below the outermost atoms; in r²SCAN+rVV10 its class is unchecked against measurements; in RPA+rSE its class is unchecked against measurements", "RPA+rSE": -0.73, "RPA": -0.58, "r²SCAN+rVV10": -0.75, "rev-vdW-DF2": -0.57, "RPBE-D3": -0.73, "HSE06-D3": -0.98, "ωB97M-V": -0.81}], "agreement": {"margin": 0.05, "all methods": {"on_each_member's_sign": {"agree": 4, "disagree": 0}, "on_each_pair's_order": {"agree": 5, "disagree": 0, "too_close_to_tell": 1}}, "RPA against RPA+rSE": {"on_each_member's_sign": {"agree": 4, "disagree": 0}, "on_each_pair's_order": {"agree": 5, "disagree": 0, "too_close_to_tell": 1}, "mean_difference": 0.193, "mean_absolute_difference_as_percent_of_the_mean_size": 17.8, "mean_absolute_difference_in_changes_between_members_as_percent_of_their_mean_size": 57.2}, "r²SCAN+rVV10 against RPA+rSE": {"on_each_member's_sign": {"agree": 4, "disagree": 0}, "on_each_pair's_order": {"agree": 5, "disagree": 0, "too_close_to_tell": 1}, "mean_difference": -0.03, "mean_absolute_difference_as_percent_of_the_mean_size": 9.0, "mean_absolute_difference_in_changes_between_members_as_percent_of_their_mean_size": 39.8}, "rev-vdW-DF2 against RPA+rSE": {"on_each_member's_sign": {"agree": 4, "disagree": 0}, "on_each_pair's_order": {"agree": 5, "disagree": 0, "too_close_to_tell": 1}, "mean_difference": 0.353, "mean_absolute_difference_as_percent_of_the_mean_size": 19.1, "mean_absolute_difference_in_changes_between_members_as_percent_of_their_mean_size": 37.5}, "RPBE-D3 against RPA+rSE": {"on_each_member's_sign": {"agree": 4, "disagree": 0}, "on_each_pair's_order": {"agree": 5, "disagree": 0, "too_close_to_tell": 1}, "mean_difference": 0.522, "mean_absolute_difference_as_percent_of_the_mean_size": 28.4, "mean_absolute_difference_in_changes_between_members_as_percent_of_their_mean_size": 66.6}, "HSE06-D3 against RPA+rSE": {"on_each_member's_sign": {"agree": 4, "disagree": 0}, "on_each_pair's_order": {"agree": 5, "disagree": 0, "too_close_to_tell": 1}, "mean_difference": -0.0675, "mean_absolute_difference_as_percent_of_the_mean_size": 11.3, "mean_absolute_difference_in_changes_between_members_as_percent_of_their_mean_size": 37.9}, "ωB97M-V against RPA+rSE": {"on_each_member's_sign": {"agree": 4, "disagree": 0}, "on_each_pair's_order": {"agree": 5, "disagree": 0, "too_close_to_tell": 1}, "mean_difference": -0.045, "mean_absolute_difference_as_percent_of_the_mean_size": 10.6, "mean_absolute_difference_in_changes_between_members_as_percent_of_their_mean_size": 46.3}}}]}